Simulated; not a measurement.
{"series": "Adsorption of SiMe3(NMe2) on layered materials", "what_changes": "the material", "about": "These values are gathered from the members' own records, and the series may have further members that aren't given here. A pair of members is compared in the methods that have both. The methods disagree on it if two put it in opposite orders, each by more than any stated margin, and it's otherwise too close to tell if one is within that margin. Signs are counted likewise. A percentage is null where the mean size is within the margin. Agreement between methods doesn't show that they're right.", "quantities": [{"quantity": "adsorption energy, in eV", "methods_and_checks": ["Plane-wave PAW DFT, with one adsorbate in a periodic slab's cell. A learned potential proposed the poses, r²SCAN+rVV10 relaxed the best, and the other functionals took its lowest structure, which they relaxed again on metals and left as it was elsewhere, so another form may be lower in them. Each value is for the lowest structure found in which the adsorbate stays whole, counted from the clean slab and the free adsorbate, and is negative for binding. A member that reacted in every start, or in effect in its lowest structure, is missing. Reactions weren't searched for and no barrier was calculated, so a member with no remark on a lower product may be only metastable too. Members can also differ in their cell, as each one's coverage shows, and unlike surfaces in their slab's thickness and in how fully they're ended."], "members": [{"member": "a free sheet of graphene", "note": "0.8 per nm²; no bond to the surface; its class is unchecked against measurements", "r²SCAN+rVV10": -0.53, "rev-vdW-DF2": -0.51, "RPBE-D3": -0.53}, {"member": "graphite(0001)", "note": "0.8 per nm²; no bond to the surface; its class is unchecked against measurements", "r²SCAN+rVV10": -0.6, "rev-vdW-DF2": -0.56, "RPBE-D3": -0.57}, {"member": "a free monolayer of h-BN", "note": "0.7 per nm²; no bond to the surface; its class is unchecked against measurements", "r²SCAN+rVV10": -0.5, "rev-vdW-DF2": -0.48, "RPBE-D3": -0.5, "HSE06-D3": -0.55, "ωB97M-V": -0.6}, {"member": "a free monolayer of MoS₂", "note": "0.7 per nm²; no bond to the surface; its class is unchecked against measurements", "r²SCAN+rVV10": -0.54, "rev-vdW-DF2": -0.54, "RPBE-D3": -0.61, "HSE06-D3": -0.76, "ωB97M-V": -0.66}, {"member": "a free monolayer of MoSe₂", "note": "0.7 per nm²; no bond to the surface; its class is unchecked against measurements", "r²SCAN+rVV10": -0.54, "rev-vdW-DF2": -0.51, "RPBE-D3": -0.63, "HSE06-D3": -0.79, "ωB97M-V": -0.66}, {"member": "a free monolayer of WS₂", "note": "0.7 per nm²; no bond to the surface; its class is unchecked against measurements", "r²SCAN+rVV10": -0.53, "rev-vdW-DF2": -0.53, "RPBE-D3": -0.63, "HSE06-D3": -0.8, "ωB97M-V": -0.66}, {"member": "a free monolayer of WSe₂", "note": "0.7 per nm²; no bond to the surface; its class is unchecked against measurements", "r²SCAN+rVV10": -0.53, "rev-vdW-DF2": -0.5, "RPBE-D3": -0.65, "HSE06-D3": -0.82, "ωB97M-V": -0.66}], "agreement": {"margin": 0.05, "all methods": {"on_each_member's_sign": {"agree": 7, "disagree": 0}, "on_each_pair's_order": {"agree": 1, "disagree": 3, "too_close_to_tell": 17}}, "rev-vdW-DF2 against r²SCAN+rVV10": {"on_each_member's_sign": {"agree": 7, "disagree": 0}, "on_each_pair's_order": {"agree": 2, "disagree": 0, "too_close_to_tell": 19}, "mean_difference": 0.02, "mean_absolute_difference_as_percent_of_the_mean_size": 3.7, "mean_absolute_difference_in_changes_between_members_as_percent_of_their_mean_size": null}, "RPBE-D3 against r²SCAN+rVV10": {"on_each_member's_sign": {"agree": 7, "disagree": 0}, "on_each_pair's_order": {"agree": 1, "disagree": 3, "too_close_to_tell": 17}, "mean_difference": -0.05, "mean_absolute_difference_as_percent_of_the_mean_size": 10.9, "mean_absolute_difference_in_changes_between_members_as_percent_of_their_mean_size": null}, "HSE06-D3 against r²SCAN+rVV10": {"on_each_member's_sign": {"agree": 5, "disagree": 0}, "on_each_pair's_order": {"agree": 0, "disagree": 0, "too_close_to_tell": 10}, "mean_difference": -0.216, "mean_absolute_difference_as_percent_of_the_mean_size": 40.9, "mean_absolute_difference_in_changes_between_members_as_percent_of_their_mean_size": null}, "ωB97M-V against r²SCAN+rVV10": {"on_each_member's_sign": {"agree": 5, "disagree": 0}, "on_each_pair's_order": {"agree": 0, "disagree": 0, "too_close_to_tell": 10}, "mean_difference": -0.12, "mean_absolute_difference_as_percent_of_the_mean_size": 22.7, "mean_absolute_difference_in_changes_between_members_as_percent_of_their_mean_size": null}}}]}